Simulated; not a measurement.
{"formula": "Ti2AgAl3", "space_group": "R-3m", "property": "a calculation that gave no result", "of": {"calculation": "magnetocrystalline anisotropy", "settings": {"functional": "r2SCAN", "self-consistent": false}}, "method": {"name": "magnetocrystalline anisotropy, for the crystal as relaxed in r²SCAN", "program": "dft"}, "notes": ["The remaining notes are on the crystal's structure and ground state.", "r²SCAN can give a metal moments that are too large, or that the real one lacks, and can choose the wrong order."], "structure": {"cell": {"a": 5.231, "c": 12.339}, "sites": [["Ti", "6c", 0, 0, 0.3807], ["Ag", "3a", 0, 0, 0], ["Al", "9d", 0.5, 0, 0.5]], "relaxed_in": "r²SCAN", "starting_structure": "a guess, made by putting other elements into a known structure and scaling its cell"}, "ground_state": {"method": "r²SCAN", "program": "dft", "energy_above_hull_meV_per_atom": 63, "magnetic_order": "ferromagnetic"}, "notes_on_the_results": {"notes": ["The anisotropy is not settled, since the spins' response to spin–orbit coupling could not be solved."]}, "run_times": {"this_calculation": ["r²SCAN single point with force-theorem magnetic anisotropy (6 atoms, 432 k-points, spin-polarised): 29 s on 4 vCPUs (AMD EPYC).", "pymatgen, Ewald sums of magnetic dipoles: 1 s on 4 vCPUs (AMD EPYC).", "r²SCAN single point with force-theorem magnetic anisotropy, stopped by an error (6 atoms, 432 k-points, 3,456-point k-mesh for the non-self-consistent bands, spin-polarised): 26 s on 16 vCPUs (AMD EPYC).", "Together these used 8.9 vCPU-minutes."]}}